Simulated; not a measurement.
{"series": "The Σ21 (111) twist boundary in diamond crystals", "what_changes": "the crystal", "about": "These values are gathered from the members' own records, and the series may have further members that aren't given here. A pair of members is compared in the methods that have both. The methods disagree on it if two put it in opposite orders, each by more than any stated margin, and it's otherwise too close to tell if one is within that margin. Signs are counted likewise. A percentage is null where the mean size is within the margin. Agreement between methods doesn't show that they're right.", "quantities": [{"quantity": "the boundary's energy, in J/m²", "methods_and_checks": ["DFT at 0 K in the DFT code, on the lowest form that a search with potentials found, but for any that was set aside. r²SCAN relaxed it, and HSE06 and PBEsol are single points, scaled to their own bulk volumes. The parted faces keep the boundary's repeat, with no larger reconstruction, and may keep part of the boundary. A larger repeat or a further search may find a weaker cut. Our energies of semiconductors' boundaries have no lab check, as we found no usable measurement in Si or Ge."], "members": [{"member": "C", "note": "In its relaxed cleaved cell, one layer has come away from a face as a graphene sheet, and the work of separation includes that change. On average its cut runs about 3 Å to one side of the boundary's plane, so one face may keep most or all of the boundary. ", "r²SCAN": 3.447, "HSE06": 3.48, "PBEsol": 3.288}, {"member": "Ge", "r²SCAN": 0.528, "HSE06": 0.517, "PBEsol": 0.458}, {"member": "Si", "r²SCAN": 0.607, "HSE06": 0.604, "PBEsol": 0.526}], "agreement": {"margin": 0.02, "all methods": {"on_each_member's_sign": {"agree": 3, "disagree": 0}, "on_each_pair's_order": {"agree": 3, "disagree": 0}}, "HSE06 against r²SCAN": {"on_each_member's_sign": {"agree": 3, "disagree": 0}, "on_each_pair's_order": {"agree": 3, "disagree": 0}, "mean_difference": 0.00633, "mean_absolute_difference_as_percent_of_the_mean_size": 1.0, "mean_absolute_difference_in_changes_between_members_as_percent_of_their_mean_size": 1.5}, "PBEsol against r²SCAN": {"on_each_member's_sign": {"agree": 3, "disagree": 0}, "on_each_pair's_order": {"agree": 3, "disagree": 0}, "mean_difference": -0.103, "mean_absolute_difference_as_percent_of_the_mean_size": 6.8, "mean_absolute_difference_in_changes_between_members_as_percent_of_their_mean_size": 3.0}}}, {"quantity": "the work of separation, in J/m²", "methods_and_checks": ["DFT at 0 K in the DFT code, on the lowest form that a search with potentials found, but for any that was set aside. r²SCAN relaxed it, and HSE06 and PBEsol are single points, scaled to their own bulk volumes. The parted faces keep the boundary's repeat, with no larger reconstruction, and may keep part of the boundary. A larger repeat or a further search may find a weaker cut. Our energies of semiconductors' boundaries have no lab check, as we found no usable measurement in Si or Ge."], "members": [{"member": "C", "note": "In its relaxed cleaved cell, one layer has come away from a face as a graphene sheet, and the work of separation includes that change. On average its cut runs about 3 Å to one side of the boundary's plane, so one face may keep most or all of the boundary. ", "r²SCAN": 7.02, "HSE06": 7.95, "PBEsol": 7.95}, {"member": "Ge", "r²SCAN": 1.97, "HSE06": 1.98, "PBEsol": 1.76}, {"member": "Si", "r²SCAN": 2.74, "HSE06": 2.78, "PBEsol": 2.62}], "agreement": {"margin": 0.04, "all methods": {"on_each_member's_sign": {"agree": 3, "disagree": 0}, "on_each_pair's_order": {"agree": 3, "disagree": 0}}, "HSE06 against r²SCAN": {"on_each_member's_sign": {"agree": 3, "disagree": 0}, "on_each_pair's_order": {"agree": 3, "disagree": 0}, "mean_difference": 0.327, "mean_absolute_difference_as_percent_of_the_mean_size": 8.4, "mean_absolute_difference_in_changes_between_members_as_percent_of_their_mean_size": 18.2}, "PBEsol against r²SCAN": {"on_each_member's_sign": {"agree": 3, "disagree": 0}, "on_each_pair's_order": {"agree": 3, "disagree": 0}, "mean_difference": 0.2, "mean_absolute_difference_as_percent_of_the_mean_size": 10.7, "mean_absolute_difference_in_changes_between_members_as_percent_of_their_mean_size": 22.6}}}, {"quantity": "the excess volume, in Å³/Å²", "methods_and_checks": ["DFT at 0 K in the DFT code, on the lowest form that a search with potentials found, but for any that was set aside. r²SCAN relaxed it, and HSE06 and PBEsol are single points, scaled to their own bulk volumes. The parted faces keep the boundary's repeat, with no larger reconstruction, and may keep part of the boundary. A larger repeat or a further search may find a weaker cut. Our energies of semiconductors' boundaries have no lab check, as we found no usable measurement in Si or Ge."], "members": [{"member": "C", "note": "In its relaxed cleaved cell, one layer has come away from a face as a graphene sheet, and the work of separation includes that change. On average its cut runs about 3 Å to one side of the boundary's plane, so one face may keep most or all of the boundary. ", "r²SCAN": 0.14}, {"member": "Ge", "r²SCAN": 0.17}, {"member": "Si", "r²SCAN": 0.16}]}]}